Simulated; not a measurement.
{"series": "Selective deposition: MoCl₅ [molybdenum pentachloride] on a layer of each inhibitor on bare TiN(100)", "what_changes": "the inhibitor", "about": "These values are gathered from the members' own records, and the series may have further members that aren't given here. A pair of members is compared in the methods that have both. The methods disagree on it if two put it in opposite orders, each by more than any stated margin, and it's otherwise too close to tell if one is within that margin. Signs are counted likewise. A percentage is null where the mean size is within the margin. Agreement between methods doesn't show that they're right.", "quantities": [{"quantity": "the whole precursor's adsorption energy on the full layer, in eV", "methods_and_checks": ["Plane-wave PAW DFT on slabs in the DFT code. Learned potentials proposed the structures, r²SCAN+rVV10 converged them, and any other method is a single point on those. Energies have no zero-point terms. Each member has the fastest of its searched reactions, by transition-state theory at 250 °C and 10 Pa, so the sort can change along the series. A product can fall back until its by-product leaves, or until a further step uses it up, which is assumed to take a second. An H atom that splits off an arriving molecule on a metal is assumed not to return. The layer is one packing in a small periodic cell, on an ideal slab, and a missing molecule repeats in every cell. A real layer has a range of gaps, and boundaries and dirt, and can spread aside to make room. A co-reactant can also change it, as by hydrolysing a silane's remaining ligands. So these numbers don't say whether a real film grows. No barrier in a layer has been checked against a measurement. Forty cases on layers were searched again, from another seed and with twice the effort. In r²SCAN+rVV10, 76 bound states moved by 0.06 eV on average (5% of the binding), and three were lower by 0.2 to 0.9 eV. 126 reactions' tops moved by 0.15 eV (13% of their mean distance from the gas's level): 12 were lower by 0.2 to 1.3 eV, and 14 higher by 0.2 to 1.0. So the fastest rate at 250 °C moved over a hundredfold on 17 of 75 faces. Both searches share their potentials and their rules for sites, and can miss the same path. These are calculated steps on ideal slabs, and no forecast of whether or where a film grows, even where the methods agree. A rule that we built on such steps called 22 of 50 published cases of selective deposition rightly (44%), where always saying “no selectivity” gets 25."], "members": [{"member": "APTES [(3-aminopropyl)triethoxysilane]", "r²SCAN+rVV10": -5.05, "rev-vdW-DF2": -3.85, "optB88-vdW": -4.25}, {"member": "AcOH [acetic acid]", "note": "It's held by a transfer of charge, with no bond, and so this depends on its coverage.", "r²SCAN+rVV10": -2.05, "rev-vdW-DF2": -1.46, "optB88-vdW": -1.73}, {"member": "BuCCH [1-hexyne]", "note": "It binds more strongly beyond a barrier to its entry. It's held by a transfer of charge, with no bond, and so this depends on its coverage.", "r²SCAN+rVV10": -1.23, "rev-vdW-DF2": -0.96, "optB88-vdW": -1.21}, {"member": "BuCN [pentanenitrile]", "r²SCAN+rVV10": -3.78, "rev-vdW-DF2": -2.89, "optB88-vdW": -3.23}, {"member": "BuNH₂ [butylamine]", "note": "It's held by a transfer of charge, with no bond, and so this depends on its coverage.", "r²SCAN+rVV10": -1.61, "rev-vdW-DF2": -1.22, "optB88-vdW": -1.49}, {"member": "BuPO₃H₂ [butylphosphonic acid]", "note": "It's held by a transfer of charge, with no bond, and so this depends on its coverage.", "r²SCAN+rVV10": -1.33, "rev-vdW-DF2": -0.96, "optB88-vdW": -1.21}, {"member": "BuSH [butanethiol]", "note": "It's held by a transfer of charge, with no bond, and so this depends on its coverage.", "rev-vdW-DF2": -0.77, "optB88-vdW": -1.0}, {"member": "CF₃C₂H₄SH [3,3,3-trifluoropropanethiol]", "r²SCAN+rVV10": -0.35, "rev-vdW-DF2": -0.29, "optB88-vdW": -0.46}, {"member": "EtI [iodoethane]", "r²SCAN+rVV10": -5.46, "rev-vdW-DF2": -4.77, "optB88-vdW": -4.98}, {"member": "EtOH [ethanol]", "note": "It's held by a transfer of charge, with no bond, and so this depends on its coverage.", "r²SCAN+rVV10": -1.58, "rev-vdW-DF2": -1.23, "optB88-vdW": -1.48}, {"member": "Et₂S [diethyl sulfide]", "r²SCAN+rVV10": -3.63, "rev-vdW-DF2": -2.94, "optB88-vdW": -3.25}, {"member": "HCOOH [formic acid]", "note": "It's held by a transfer of charge, with no bond, and so this depends on its coverage.", "r²SCAN+rVV10": -1.57, "rev-vdW-DF2": -1.12, "optB88-vdW": -1.35}, {"member": "Hacac [acetylacetone (enol)]", "note": "It's held by a transfer of charge, with no bond, and so this depends on its coverage.", "r²SCAN+rVV10": -2.45, "rev-vdW-DF2": -1.88, "optB88-vdW": -2.14}, {"member": "HexSH [hexanethiol]", "note": "It's held by a transfer of charge, with no bond, and so this depends on its coverage.", "r²SCAN+rVV10": -0.84, "rev-vdW-DF2": -0.68, "optB88-vdW": -0.88}, {"member": "Hhfac [hexafluoroacetylacetone (enol)]", "note": "It's held by a transfer of charge, with no bond, and so this depends on its coverage.", "r²SCAN+rVV10": -0.83, "rev-vdW-DF2": -0.6, "optB88-vdW": -0.82}, {"member": "Hthd [2,2,6,6-tetramethyl-3,5-heptanedione (enol)]", "r²SCAN+rVV10": -5.58, "rev-vdW-DF2": -4.66, "optB88-vdW": -4.96}, {"member": "IMe [1,3-dimethylimidazol-2-ylidene]", "r²SCAN+rVV10": -4.88, "rev-vdW-DF2": -3.77, "optB88-vdW": -4.16}, {"member": "IiPr [1,3-diisopropylimidazol-2-ylidene]", "r²SCAN+rVV10": -4.45, "rev-vdW-DF2": -3.32, "optB88-vdW": -3.75}, {"member": "MeSH [methanethiol]", "note": "It binds more strongly beyond a barrier to its entry. It's held by a transfer of charge, with no bond, and so this depends on its coverage.", "r²SCAN+rVV10": -1.57, "rev-vdW-DF2": -1.14, "optB88-vdW": -1.39}, {"member": "MeSO₃H [methanesulfonic acid]", "note": "It's held by a transfer of charge, with no bond, and so this depends on its coverage.", "r²SCAN+rVV10": -1.07, "rev-vdW-DF2": -0.81, "optB88-vdW": -1.03}, {"member": "OctPO₃H₂ [octylphosphonic acid]", "note": "It's held by a transfer of charge, with no bond, and so this depends on its coverage.", "r²SCAN+rVV10": -1.25, "rev-vdW-DF2": -0.87, "optB88-vdW": -1.12}, {"member": "OctSH [1-octanethiol]", "r²SCAN+rVV10": -0.81, "rev-vdW-DF2": -0.67, "optB88-vdW": -0.88}, {"member": "PhPO₃H₂ [phenylphosphonic acid]", "note": "It's held by a transfer of charge, with no bond, and so this depends on its coverage.", "r²SCAN+rVV10": -1.94, "rev-vdW-DF2": -1.49, "optB88-vdW": -1.75}, {"member": "PhSH [benzenethiol]", "r²SCAN+rVV10": -3.14, "rev-vdW-DF2": -2.45, "optB88-vdW": -2.78}, {"member": "Si(nPr)Cl₃ [trichloro(propyl)silane]", "r²SCAN+rVV10": -3.35, "rev-vdW-DF2": -2.69, "optB88-vdW": -3.01}, {"member": "SiMe₂(NMe₂)₂ [bis(dimethylamino)dimethylsilane]", "r²SCAN+rVV10": -4.62, "rev-vdW-DF2": -3.52, "optB88-vdW": -3.9}, {"member": "SiPh(OMe)₃ [trimethoxy(phenyl)silane]", "r²SCAN+rVV10": -7.1, "rev-vdW-DF2": -6.14, "optB88-vdW": -6.45}, {"member": "aniline", "note": "It binds more strongly beyond a barrier to its entry. It's held by a transfer of charge, with no bond, and so this depends on its coverage.", "r²SCAN+rVV10": -1.22, "rev-vdW-DF2": -0.95, "optB88-vdW": -1.17}, {"member": "benzaldehyde", "r²SCAN+rVV10": -4.51, "rev-vdW-DF2": -3.56, "optB88-vdW": -3.83}, {"member": "ethanedithiol [1,2-ethanedithiol]", "note": "It binds more strongly beyond a barrier to its entry. It's held by a transfer of charge, with no bond, and so this depends on its coverage.", "r²SCAN+rVV10": -1.98, "rev-vdW-DF2": -1.49, "optB88-vdW": -1.74}, {"member": "hexyne [3-hexyne]", "r²SCAN+rVV10": -2.99, "rev-vdW-DF2": -1.98, "optB88-vdW": -2.3}, {"member": "imidazole", "note": "No sound bound state of the whole precursor was found, but a pose reacted as DFT relaxed it."}, {"member": "nPrCOOH [butanoic acid]", "note": "It's held by a transfer of charge, with no bond, and so this depends on its coverage.", "r²SCAN+rVV10": -1.82, "rev-vdW-DF2": -1.33, "optB88-vdW": -1.61}, {"member": "phenol", "note": "It's held by a transfer of charge, with no bond, and so this depends on its coverage.", "r²SCAN+rVV10": -1.31, "rev-vdW-DF2": -1.05, "optB88-vdW": -1.28}, {"member": "pyridine", "note": "It's held by a transfer of charge, with no bond, and so this depends on its coverage.", "r²SCAN+rVV10": -2.52, "rev-vdW-DF2": -1.96, "optB88-vdW": -2.24}, {"member": "tBuCOOH [pivalic acid]", "note": "It's held by a transfer of charge, with no bond, and so this depends on its coverage.", "r²SCAN+rVV10": -1.63, "rev-vdW-DF2": -1.23, "optB88-vdW": -1.46}, {"member": "thiophene", "r²SCAN+rVV10": -2.95, "rev-vdW-DF2": -2.12, "optB88-vdW": -2.46}, {"member": "toluidine [p-toluidine]", "note": "It's held by a transfer of charge, with no bond, and so this depends on its coverage.", "r²SCAN+rVV10": -1.34, "rev-vdW-DF2": -1.01, "optB88-vdW": -1.27}, {"member": "triazole [1,2,4-triazole]", "r²SCAN+rVV10": -1.31, "rev-vdW-DF2": -1.23, "optB88-vdW": -1.44}]}, {"quantity": "the energy of the fastest reaction's top on the full layer, from the reactants, in eV"}, {"quantity": "the whole precursor's adsorption energy on the layer with one molecule missing, in eV", "methods_and_checks": ["Plane-wave PAW DFT on slabs in the DFT code. Learned potentials proposed the structures, r²SCAN+rVV10 converged them, and any other method is a single point on those. Energies have no zero-point terms. Each member has the fastest of its searched reactions, by transition-state theory at 250 °C and 10 Pa, so the sort can change along the series. A product can fall back until its by-product leaves, or until a further step uses it up, which is assumed to take a second. An H atom that splits off an arriving molecule on a metal is assumed not to return. The layer is one packing in a small periodic cell, on an ideal slab, and a missing molecule repeats in every cell. A real layer has a range of gaps, and boundaries and dirt, and can spread aside to make room. A co-reactant can also change it, as by hydrolysing a silane's remaining ligands. So these numbers don't say whether a real film grows. No barrier in a layer has been checked against a measurement. Forty cases on layers were searched again, from another seed and with twice the effort. In r²SCAN+rVV10, 76 bound states moved by 0.06 eV on average (5% of the binding), and three were lower by 0.2 to 0.9 eV. 126 reactions' tops moved by 0.15 eV (13% of their mean distance from the gas's level): 12 were lower by 0.2 to 1.3 eV, and 14 higher by 0.2 to 1.0. So the fastest rate at 250 °C moved over a hundredfold on 17 of 75 faces. Both searches share their potentials and their rules for sites, and can miss the same path. These are calculated steps on ideal slabs, and no forecast of whether or where a film grows, even where the methods agree. A rule that we built on such steps called 22 of 50 published cases of selective deposition rightly (44%), where always saying “no selectivity” gets 25."], "members": [{"member": "APTES [(3-aminopropyl)triethoxysilane]", "r²SCAN+rVV10": -7.26, "rev-vdW-DF2": -6.29, "optB88-vdW": -6.57}, {"member": "AcOH [acetic acid]", "r²SCAN+rVV10": -3.75, "rev-vdW-DF2": -2.8, "optB88-vdW": -3.2}, {"member": "BuCCH [1-hexyne]", "note": "It's held by a transfer of charge, with no bond, and so this depends on its coverage.", "r²SCAN+rVV10": -1.69, "rev-vdW-DF2": -1.29, "optB88-vdW": -1.6}, {"member": "BuCN [pentanenitrile]", "r²SCAN+rVV10": -5.62, "rev-vdW-DF2": -4.82, "optB88-vdW": -5.03}, {"member": "BuNH₂ [butylamine]", "r²SCAN+rVV10": -3.64, "rev-vdW-DF2": -2.48, "optB88-vdW": -2.86}, {"member": "BuPO₃H₂ [butylphosphonic acid]", "note": "It's held by a transfer of charge, with no bond, and so this depends on its coverage.", "r²SCAN+rVV10": -1.73, "rev-vdW-DF2": -1.26, "optB88-vdW": -1.6}, {"member": "BuSH [butanethiol]", "note": "It's held by a transfer of charge, with no bond, and so this depends on its coverage.", "r²SCAN+rVV10": -1.16, "rev-vdW-DF2": -0.91, "optB88-vdW": -1.15}, {"member": "CF₃C₂H₄SH [3,3,3-trifluoropropanethiol]", "r²SCAN+rVV10": -0.59, "rev-vdW-DF2": -0.41, "optB88-vdW": -0.63}, {"member": "EtI [iodoethane]", "r²SCAN+rVV10": -6.21, "rev-vdW-DF2": -5.44, "optB88-vdW": -5.67}, {"member": "EtOH [ethanol]", "r²SCAN+rVV10": -3.1, "optB88-vdW": -2.42}, {"member": "Et₂S [diethyl sulfide]", "r²SCAN+rVV10": -5.46, "rev-vdW-DF2": -4.74, "optB88-vdW": -4.91}, {"member": "HCOOH [formic acid]", "r²SCAN+rVV10": -2.97, "rev-vdW-DF2": -2.09, "optB88-vdW": -2.43}, {"member": "Hacac [acetylacetone (enol)]", "r²SCAN+rVV10": -3.8, "rev-vdW-DF2": -2.55, "optB88-vdW": -2.95}, {"member": "HexSH [hexanethiol]", "note": "It's held by a transfer of charge, with no bond, and so this depends on its coverage.", "r²SCAN+rVV10": -1.23, "rev-vdW-DF2": -0.94, "optB88-vdW": -1.25}, {"member": "Hhfac [hexafluoroacetylacetone (enol)]", "r²SCAN+rVV10": -4.69, "rev-vdW-DF2": -3.84, "optB88-vdW": -4.17}, {"member": "Hthd [2,2,6,6-tetramethyl-3,5-heptanedione (enol)]", "r²SCAN+rVV10": -6.71, "rev-vdW-DF2": -5.81, "optB88-vdW": -6.12}, {"member": "IMe [1,3-dimethylimidazol-2-ylidene]", "r²SCAN+rVV10": -5.93, "rev-vdW-DF2": -5.06, "optB88-vdW": -5.33}, {"member": "IiPr [1,3-diisopropylimidazol-2-ylidene]", "r²SCAN+rVV10": -6.72, "rev-vdW-DF2": -5.81, "optB88-vdW": -6.1}, {"member": "MeSH [methanethiol]", "note": "It binds more strongly beyond a barrier to its entry. It's held by a transfer of charge, with no bond, and so this depends on its coverage.", "r²SCAN+rVV10": -1.52, "rev-vdW-DF2": -1.13, "optB88-vdW": -1.36}, {"member": "MeSO₃H [methanesulfonic acid]", "note": "It's held by a transfer of charge, with no bond, and so this depends on its coverage.", "r²SCAN+rVV10": -1.61, "rev-vdW-DF2": -1.1, "optB88-vdW": -1.43}, {"member": "OctPO₃H₂ [octylphosphonic acid]", "note": "It's held by a transfer of charge, with no bond, and so this depends on its coverage.", "r²SCAN+rVV10": -1.58, "rev-vdW-DF2": -1.25, "optB88-vdW": -1.62}, {"member": "OctSH [1-octanethiol]", "note": "It's held by a transfer of charge, with no bond, and so this depends on its coverage.", "r²SCAN+rVV10": -0.99, "rev-vdW-DF2": -0.92, "optB88-vdW": -1.14}, {"member": "PhPO₃H₂ [phenylphosphonic acid]", "note": "It's held by a transfer of charge, with no bond, and so this depends on its coverage.", "r²SCAN+rVV10": -2.16, "rev-vdW-DF2": -1.66, "optB88-vdW": -1.96}, {"member": "PhSH [benzenethiol]", "r²SCAN+rVV10": -5.43, "rev-vdW-DF2": -4.8, "optB88-vdW": -4.98}, {"member": "Si(nPr)Cl₃ [trichloro(propyl)silane]", "r²SCAN+rVV10": -5.77, "rev-vdW-DF2": -5.04, "optB88-vdW": -5.29}, {"member": "SiMe₂(NMe₂)₂ [bis(dimethylamino)dimethylsilane]", "r²SCAN+rVV10": -6.82, "rev-vdW-DF2": -5.91, "optB88-vdW": -6.16}, {"member": "SiPh(OMe)₃ [trimethoxy(phenyl)silane]", "r²SCAN+rVV10": -7.14, "rev-vdW-DF2": -6.22, "optB88-vdW": -6.48}, {"member": "aniline", "note": "It's held by a transfer of charge, with no bond, and so this depends on its coverage.", "r²SCAN+rVV10": -1.65, "rev-vdW-DF2": -1.14, "optB88-vdW": -1.42}, {"member": "benzaldehyde", "r²SCAN+rVV10": -5.69, "rev-vdW-DF2": -5.0, "optB88-vdW": -5.25}, {"member": "ethanedithiol [1,2-ethanedithiol]", "r²SCAN+rVV10": -4.04, "rev-vdW-DF2": -3.18, "optB88-vdW": -3.51}, {"member": "hexyne [3-hexyne]", "r²SCAN+rVV10": -5.36, "rev-vdW-DF2": -4.52, "optB88-vdW": -4.77}, {"member": "imidazole", "r²SCAN+rVV10": -4.78, "rev-vdW-DF2": -4.08, "optB88-vdW": -4.33}, {"member": "nPrCOOH [butanoic acid]", "note": "It binds more strongly beyond a barrier to its entry. It's held by a transfer of charge, with no bond, and so this depends on its coverage.", "r²SCAN+rVV10": -2.16, "rev-vdW-DF2": -1.54, "optB88-vdW": -1.88}, {"member": "phenol", "note": "It's held by a transfer of charge, with no bond, and so this depends on its coverage. ", "r²SCAN+rVV10": -1.35, "rev-vdW-DF2": -1.09, "optB88-vdW": -1.33}, {"member": "pyridine", "r²SCAN+rVV10": -3.55, "rev-vdW-DF2": -2.45, "optB88-vdW": -2.88}, {"member": "tBuCOOH [pivalic acid]", "note": "It's held by a transfer of charge, with no bond, and so this depends on its coverage.", "r²SCAN+rVV10": -1.76, "rev-vdW-DF2": -1.3, "optB88-vdW": -1.54}, {"member": "thiophene", "r²SCAN+rVV10": -3.98, "rev-vdW-DF2": -3.25, "optB88-vdW": -3.58}, {"member": "toluidine [p-toluidine]", "note": "It's held by a transfer of charge, with no bond, and so this depends on its coverage.", "r²SCAN+rVV10": -1.47, "rev-vdW-DF2": -1.1, "optB88-vdW": -1.36}, {"member": "triazole [1,2,4-triazole]", "r²SCAN+rVV10": -1.52, "rev-vdW-DF2": -1.34, "optB88-vdW": -1.55}]}, {"quantity": "the energy of the fastest reaction's top on the layer with one molecule missing, from the reactants, in eV"}]}